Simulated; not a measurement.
{"material": "R-3m BaNiF₆(11-20) on P4₂/mnm MgF₂(100)", "family": "junctions of semiconductors and insulators", "design": {"substrate": "MgF2", "film": "BaNiF6", "fit": 1}, "method": "One abrupt interface between two stoichiometric slabs in vacuum, at 0 K, with the film strained to the substrate. Indices are on the axes of each space group's standard setting. Each crystal was relaxed beforehand in r²SCAN+rVV10 in VASP. The learned potential PET-MAD ranked its faces and endings, and with D3 chose the arrangement, and but for magnetic metals and some other magnets set the film's thinning and inner displacements and each slab's far face, which DFT holds as they are. r²SCAN+rVV10 in our DFT code (PAW, 480 eV, dipole correction) relaxed up to 6 Å on each side of the interface, and the same atoms of each slab alone, for up to three pairs of endings. The values are those of the pair with the highest work of separation less the cost of its two cuts, which is the potential's less what the bare slabs gain in DFT. Band edges are those of the unstrained bulk crystals in HSE06, plus any spin–orbit shift from r²SCAN in VASP, lined up by the atoms' potentials in each slab's middle, and followed to the interface along any field there.", "check_against_measurements": {"summary": "The valence offsets were compared with published measurements on 103 pairs, whatever face was measured, and the conduction offsets on 40, many of them derived from measured gaps. They were 0.91 and 0.93 eV off (root mean square). Half of the valence offsets were within 0.38 eV, but 19 missed by over 1 eV, and the worst by 3.9 eV. Sorted afterwards, those with a face that is said to be made neutral by a partly filled plane, or with a warning of a field, did no better than predicting no change, and those with a gap of over 6 eV were about 1.2 eV off. The work and the dipole are unchecked. About a fifth of the library was added after this comparison: most of its magnets, ordered alloys and semimetals, every crystal of over 24 atoms, and those with Pr, Nd or a noble gas.", "properties": {"valence offset": {"bar": "missed, with a mean error in a change of 0.92 eV, against a bar of 0.35 and 1.76 for predicting no change", "least_change_taken_as_resolved": "0.95 eV"}, "conduction offset": {"bar": "missed, with a mean error in a change of 0.70 eV, against a bar of 0.35 and 1.42 for predicting no change", "least_change_taken_as_resolved": "0.95 eV"}}}, "warnings": ["Nothing tests how far the two crystals would react in time, or whether this interface could be grown. Other faces, endings or oxygen contents can give very different values."], "substrate": {"formula": "MgF2", "space_group": "P4_2/mnm", "lattice_lengths_A": [4.586, 4.586, 3.027], "face": "(100)", "cells_in_the_ending": 1, "outer_planes_before_relaxing": "F, Mg at 0.9 Å, F at 1.8 Å, F at 2.3 Å", "on_the_relaxed_bare_face": "each element's outermost atom lies at a depth of 0.0 Å for F and 1.0 Å for Mg", "hse06_gap_eV": 9.63, "r2scan_rvv10_gap_without_spin_orbit_coupling_eV": 8.14, "spin_orbit_coupling_included": false, "bare_ionisation_energy_eV": 11.62, "bare_electron_affinity_eV": 1.98}, "film": {"formula": "BaNiF6", "space_group": "R-3m", "lattice_lengths_A": [7.248, 7.248, 6.913], "face": "(11-20)", "cells_in_the_ending": 1, "outer_planes_before_relaxing": "F₂, BaNiF₂ at 1.2 Å, F₂ at 2.5 Å", "on_the_relaxed_bare_face": "each element's outermost atom lies at a depth of 0.0 Å for F, 1.3 Å for Ni and 1.4 Å for Ba", "note": "The lattice lengths are the unstrained crystal's, and the bare levels the strained film's.", "hse06_gap_eV": 3.98, "r2scan_rvv10_gap_without_spin_orbit_coupling_eV": 2.13, "spin_orbit_coupling_included": true, "bare_ionisation_energy_eV": 10.65, "bare_electron_affinity_eV": 6.67}, "fit": "3 cells of BaNiF₆(11-20) on 6 of MgF₂(100), with [1-102] along [001], in 83.3 Å² and 264 atoms; the film is strained by −1.0% and −3.0% in the plane and +1.8% along its normal", "values": {"valence_offset_eV": 0.19, "conduction_offset_eV": -5.46, "work_of_separation_J_per_m2": 0.39, "shortest_distance_across_A": 2.19, "interface_dipole_eV": -0.77, "alignment": "straddling (type I), with the lower conduction edge in BaNiF₆ and the higher valence edge in BaNiF₆"}, "standard_errors": {}, "definitions": {"valence_offset_eV": "The film's valence edge less the substrate's.", "conduction_offset_eV": "The film's conduction edge less the substrate's.", "work_of_separation_J_per_m2": "The energy to part the interface into two relaxed slabs, with the film still strained.", "shortest_distance_across_A": "The shortest distance between an atom of the substrate and one of the film.", "interface_dipole_eV": "How far joining raises the film's levels against the substrate's, from where a common vacuum level puts them."}, "search": ["the learned potential PET-MAD, with D3's dispersion, relaxed 32 placings, and has a work of separation of 0.53 J/m² for this one", "MgF₂ ends, before relaxing and in one cell of its face, in F, Mg at 0.9 Å, F at 1.8 Å, F at 2.3 Å", "BaNiF₆ ends, before relaxing and in one cell of its face, in F₂, BaNiF₂ at 1.2 Å, F₂ at 2.5 Å"], "other_endings": [], "bonding": "shortest distance across 2.19 Å (F–Mg, the film's atom first); contacts within 1.17 times their covalent radii and 0.7 Å of both atoms' shortest: F–Mg 3.6 per nm² at 2.19–2.26 Å, Ba–F 4.8 per nm² at 2.71–2.87 Å", "structure": {"cell_A": [[-6.053, 0.0, 0.0], [-3.027, -13.759, 0.0], [0.0, 0.0, 50.4]], "symbols": "F Mg F F Mg F F Mg F F Mg F F Mg F F Mg F F Mg F F Mg F F Mg F F Mg F F Mg F F Mg F F Mg F F Mg F F Mg F F Mg F F Mg F F Mg F F Mg F F Mg F F Mg F F Mg F F Mg F F Mg F F Mg F F Mg F F Mg F F Mg F F Mg F F Mg F F Mg F F Mg F F Mg F F Mg F F Mg F F Mg F F Mg F F Mg F F Mg F F Mg F F Mg F F Mg F F Mg F F Mg F F Mg F F Mg F F Mg F F Mg F F F Ba Ni F F F F F F Ba Ni F F F F F F Ba Ni F F F F F F Ba Ni F F F F F F Ba Ni F F F F F F Ba Ni F F F F F F Ba Ni F F F F F F Ba Ni F F F F F F Ba Ni F F F F F F Ba Ni F F F F F F Ba Ni F F F F F F Ba Ni F F F F F F Ba Ni F F F F F F Ba Ni F F F F F F Ba Ni F F F F", "substrate_atoms": 144, "positions_from_the_learned_potential_A": [[-6.05, -7.53, 6.85], [-4.54, -6.94, 7.83], [-6.05, -5.86, 8.68], [-4.54, -8.22, 9.29], [-6.05, -9.17, 10.17], [-4.54, -5.51, 11.06], [-6.05, -7.8, 11.58], [-4.54, -6.88, 12.48], [-6.05, -5.97, 13.38], [-4.54, -8.27, 13.87], [-6.05, -9.17, 14.77], [-4.54, -5.49, 15.68], [-6.05, -7.78, 16.16], [-4.54, -6.88, 17.07], [-6.05, -5.97, 17.97], [-4.54, -8.27, 18.45], [-6.05, -9.17, 19.36], [-4.56, -5.54, 20.21], [-6.06, -7.8, 20.77], [-4.59, -6.84, 21.71], [-6.11, -5.88, 22.57], [-4.64, -8.13, 23.19], [-6.19, -9.23, 24.17], [-4.38, -5.58, 24.65], [-6.05, -2.95, 6.85], [-4.54, -2.35, 7.83], [-6.05, -1.28, 8.68], [-4.54, -3.63, 9.29], [-6.05, -4.58, 10.17], [-4.54, -0.93, 11.06], [-6.05, -3.21, 11.58], [-4.54, -2.29, 12.48], [-6.05, -1.39, 13.38], [-4.54, -3.68, 13.87], [-6.05, -4.59, 14.77], [-4.54, -0.9, 15.68], [-6.05, -3.2, 16.16], [-4.54, -2.29, 17.07], [-6.05, -1.39, 17.97], [-4.54, -3.68, 18.45], [-6.05, -4.59, 19.36], [-4.54, -0.95, 20.21], [-6.01, -3.22, 20.77], [-4.53, -2.23, 21.74], [-6.09, -1.25, 22.47], [-4.58, -3.56, 23.17], [-6.07, -4.66, 24.24], [-4.36, -1.12, 24.4], [-3.03, -7.53, 6.85], [-7.57, -6.94, 7.83], [-3.03, -5.86, 8.68], [-7.57, -8.22, 9.29], [-3.03, -9.17, 10.17], [-1.51, -5.51, 11.06], [-3.03, -7.8, 11.58], [-1.51, -6.88, 12.48], [-3.03, -5.97, 13.38], [-7.57, -8.27, 13.87], [-3.03, -9.17, 14.77], [-1.51, -5.49, 15.68], [-3.03, -7.78, 16.16], [-1.51, -6.88, 17.07], [-3.03, -5.97, 17.97], [-7.57, -8.27, 18.45], [-3.03, -9.17, 19.36], [-1.51, -5.53, 20.2], [-3.06, -7.82, 20.78], [-1.52, -6.87, 21.66], [-3.03, -5.87, 22.37], [-7.65, -8.14, 23.13], [-3.12, -9.23, 23.79], [-1.73, -5.34, 24.93], [-3.03, -2.95, 6.85], [-1.51, -2.35, 7.83], [-3.03, -1.28, 8.68], [-1.51, -3.63, 9.29], [-3.03, -4.58, 10.17], [-1.51, -0.93, 11.06], [-3.03, -3.21, 11.58], [-1.51, -2.29, 12.48], [-3.03, -1.39, 13.38], [-1.51, -3.68, 13.87], [-3.03, -4.59, 14.77], [-1.51, -0.9, 15.68], [-3.03, -3.2, 16.16], [-1.51, -2.29, 17.07], [-3.03, -1.39, 17.97], [-1.51, -3.68, 18.45], [-3.03, -4.59, 19.36], [-1.5, -0.97, 20.16], [-3.03, -3.25, 20.8], [-1.46, -2.3, 21.64], [-2.92, -1.25, 22.35], [-1.49, -3.54, 23.17], [-3.03, -4.59, 23.78], [-1.5, -0.78, 24.95], [-6.05, -12.12, 6.85], [-4.54, -11.52, 7.83], [-6.05, -10.45, 8.68], [-4.54, -12.81, 9.29], [-6.05, -13.76, 10.17], [-4.54, -10.1, 11.06], [-6.05, -12.38, 11.58], [-4.54, -11.47, 12.48], [-6.05, -10.56, 13.38], [-4.54, -12.85, 13.87], [-3.03, 0.0, 14.77], [-4.54, -10.08, 15.68], [-6.05, -12.37, 16.16], [-4.54, -11.47, 17.07], [-6.05, -10.56, 17.97], [-4.54, -12.85, 18.45], [-3.03, 0.0, 19.36], [-4.56, -10.14, 20.17], [-6.06, -12.41, 20.78], [-4.56, -11.47, 21.65], [-6.02, -10.46, 22.51], [-4.44, -12.7, 23.21], [-2.93, -0.04, 23.87], [-4.5, -9.99, 24.87], [-3.03, -12.12, 6.85], [-7.57, -11.52, 7.83], [-3.03, -10.45, 8.68], [-7.57, -12.81, 9.29], [-3.03, -13.76, 10.17], [-7.57, -10.1, 11.06], [-3.03, -12.38, 11.58], [-7.57, -11.47, 12.48], [-3.03, -10.56, 13.38], [-7.57, -12.85, 13.87], [0.0, 0.0, 14.77], [-7.57, -10.08, 15.68], [-3.03, -12.37, 16.16], [-7.57, -11.47, 17.07], [-3.03, -10.56, 17.97], [-7.57, -12.85, 18.45], [0.0, 0.0, 19.36], [-7.56, -10.12, 20.2], [-3.01, -12.41, 20.77], [-7.56, -11.42, 21.71], [-3.08, -10.42, 22.31], [-7.49, -12.72, 23.16], [-5.92, -0.05, 24.1], [-7.78, -10.24, 24.51], [-5.77, -2.63, 43.27], [-5.06, -5.05, 43.55], [-3.05, -6.3, 42.07], [-5.59, -4.03, 42.21], [-3.87, -3.67, 41.93], [-1.26, -4.37, 42.52], [-5.43, -5.43, 41.1], [-6.08, -3.01, 40.81], [-2.77, -2.65, 39.62], [-2.15, -5.1, 39.76], [-6.11, -6.27, 38.5], [-2.56, -3.97, 38.45], [-0.83, -3.63, 38.3], [-4.28, -4.33, 38.63], [-2.35, -5.25, 37.23], [-2.94, -2.81, 37.18], [-5.93, -2.75, 36.0], [-5.34, -5.18, 36.05], [-3.13, -6.29, 34.77], [-5.65, -4.0, 34.77], [-3.93, -3.64, 34.73], [-1.33, -4.36, 34.81], [-5.37, -5.25, 33.54], [-5.97, -2.81, 33.49], [-2.9, -2.75, 32.31], [-2.31, -5.18, 32.36], [-6.21, -6.31, 31.11], [-2.71, -4.03, 31.08], [-0.98, -3.67, 30.89], [-4.43, -4.36, 31.26], [-2.51, -5.36, 29.91], [-3.14, -2.89, 29.77], [-5.85, -2.53, 28.39], [-5.22, -4.9, 28.86], [-3.19, -6.26, 27.39], [-5.75, -4.03, 27.41], [-4.03, -3.75, 26.98], [-1.42, -4.27, 27.77], [-5.74, -5.56, 26.57], [-6.24, -3.26, 25.84], [-7.79, -11.81, 43.27], [-4.05, -0.46, 43.55], [-2.04, -1.72, 42.07], [-7.61, -13.2, 42.21], [-5.89, -12.84, 41.93], [-3.27, -13.55, 42.52], [-4.42, -0.84, 41.1], [-8.1, -12.18, 40.81], [-4.78, -11.83, 39.62], [-1.14, -0.52, 39.76], [-5.1, -1.69, 38.5], [-4.58, -13.14, 38.45], [-2.85, -12.81, 38.3], [-6.3, -13.5, 38.63], [-1.34, -0.66, 37.23], [-4.96, -11.98, 37.18], [-7.95, -11.92, 36.0], [-4.33, -0.6, 36.05], [-2.12, -1.7, 34.77], [-7.67, -13.17, 34.77], [-5.94, -12.81, 34.73], [-3.35, -13.53, 34.81], [-4.36, -0.66, 33.54], [-7.99, -11.98, 33.49], [-4.92, -11.92, 32.31], [-1.3, -0.6, 32.36], [-5.21, -1.73, 31.11], [-4.73, -13.2, 31.09], [-3.0, -12.84, 30.87], [-6.45, -13.54, 31.27], [-1.52, -0.79, 29.94], [-5.16, -12.06, 29.77], [-7.81, -11.65, 28.14], [-4.1, -0.18, 28.82], [-2.22, -1.7, 27.49], [-7.81, -13.25, 27.34], [-6.16, -12.98, 26.67], [-3.42, -13.49, 27.92], [-4.77, -1.1, 26.68], [-8.57, -12.62, 25.8], [-6.78, -7.22, 43.27], [-6.07, -9.63, 43.55], [-4.06, -10.89, 42.07], [-6.6, -8.61, 42.21], [-4.88, -8.25, 41.93], [-2.27, -8.96, 42.52], [-6.44, -10.02, 41.1], [-7.09, -7.6, 40.81], [-3.77, -7.24, 39.62], [-3.16, -9.69, 39.76], [-7.12, -10.86, 38.5], [-3.57, -8.56, 38.45], [-1.84, -8.22, 38.3], [-5.29, -8.91, 38.63], [-3.36, -9.83, 37.23], [-3.95, -7.39, 37.18], [-6.94, -7.34, 36.0], [-6.35, -9.77, 36.05], [-4.14, -10.88, 34.77], [-6.66, -8.58, 34.77], [-4.93, -8.22, 34.73], [-2.34, -8.95, 34.81], [-6.38, -9.83, 33.54], [-6.98, -7.39, 33.49], [-3.91, -7.34, 32.31], [-3.32, -9.77, 32.36], [-7.22, -10.9, 31.13], [-3.69, -8.6, 31.08], [-1.96, -8.24, 30.92], [-5.41, -8.95, 31.22], [-3.45, -9.91, 29.88], [-4.1, -7.46, 29.77], [-6.9, -7.13, 28.25], [-6.36, -9.49, 28.84], [-4.19, -10.92, 27.51], [-6.65, -8.63, 27.32], [-4.9, -8.32, 27.19], [-2.36, -8.88, 27.35], [-6.42, -10.16, 26.48], [-6.83, -7.88, 25.69]], "relaxed_positions_A": [[-6.05, -7.53, 6.85], [-4.54, -6.94, 7.83], [-6.05, -5.86, 8.68], [-4.54, -8.22, 9.29], [-6.05, -9.17, 10.17], [-4.54, -5.51, 11.06], [-6.05, -7.8, 11.58], [-4.54, -6.88, 12.48], [-6.05, -5.97, 13.38], [-4.54, -8.27, 13.87], [-6.05, -9.17, 14.77], [-4.54, -5.49, 15.68], [-6.05, -7.78, 16.16], [-4.54, -6.88, 17.07], [-6.05, -5.97, 17.97], [-4.54, -8.27, 18.45], [-6.05, -9.17, 19.36], [-4.56, -5.52, 20.25], [-6.07, -7.81, 20.8], [-4.59, -6.85, 21.71], [-6.11, -5.88, 22.62], [-4.66, -8.12, 23.23], [-6.21, -9.22, 24.16], [-4.37, -5.51, 24.74], [-6.05, -2.95, 6.85], [-4.54, -2.35, 7.83], [-6.05, -1.28, 8.68], [-4.54, -3.63, 9.29], [-6.05, -4.58, 10.17], [-4.54, -0.93, 11.06], [-6.05, -3.21, 11.58], [-4.54, -2.29, 12.48], [-6.05, -1.39, 13.38], [-4.54, -3.68, 13.87], [-6.05, -4.59, 14.77], [-4.54, -0.9, 15.68], [-6.05, -3.2, 16.16], [-4.54, -2.29, 17.07], [-6.05, -1.39, 17.97], [-4.54, -3.68, 18.45], [-6.05, -4.59, 19.36], [-4.54, -0.93, 20.25], [-6.01, -3.23, 20.8], [-4.53, -2.24, 21.73], [-6.08, -1.26, 22.53], [-4.59, -3.54, 23.21], [-6.06, -4.64, 24.23], [-4.34, -1.07, 24.5], [-3.03, -7.53, 6.85], [-7.57, -6.94, 7.83], [-3.03, -5.86, 8.68], [-7.57, -8.22, 9.29], [-3.03, -9.17, 10.17], [-1.51, -5.51, 11.06], [-3.03, -7.8, 11.58], [-1.51, -6.88, 12.48], [-3.03, -5.97, 13.38], [-7.57, -8.27, 13.87], [-3.03, -9.17, 14.77], [-1.51, -5.49, 15.68], [-3.03, -7.78, 16.16], [-1.51, -6.88, 17.07], [-3.03, -5.97, 17.97], [-7.57, -8.27, 18.45], [-3.03, -9.17, 19.36], [-1.51, -5.52, 20.24], [-3.06, -7.84, 20.82], [-1.52, -6.87, 21.67], [-3.03, -5.89, 22.43], [-7.65, -8.11, 23.19], [-3.14, -9.22, 23.8], [-1.73, -5.28, 24.99], [-3.03, -2.95, 6.85], [-1.51, -2.35, 7.83], [-3.03, -1.28, 8.68], [-1.51, -3.63, 9.29], [-3.03, -4.58, 10.17], [-1.51, -0.93, 11.06], [-3.03, -3.21, 11.58], [-1.51, -2.29, 12.48], [-3.03, -1.39, 13.38], [-1.51, -3.68, 13.87], [-3.03, -4.59, 14.77], [-1.51, -0.9, 15.68], [-3.03, -3.2, 16.16], [-1.51, -2.29, 17.07], [-3.03, -1.39, 17.97], [-1.51, -3.68, 18.45], [-3.03, -4.59, 19.36], [-1.5, -0.95, 20.2], [-3.02, -3.27, 20.85], [-1.46, -2.3, 21.64], [-2.92, -1.28, 22.4], [-1.47, -3.53, 23.21], [-3.03, -4.57, 23.78], [-1.49, -0.7, 25.02], [-6.05, -12.12, 6.85], [-4.54, -11.52, 7.83], [-6.05, -10.45, 8.68], [-4.54, -12.81, 9.29], [-6.05, -13.76, 10.17], [-4.54, -10.1, 11.06], [-6.05, -12.38, 11.58], [-4.54, -11.47, 12.48], [-6.05, -10.56, 13.38], [-4.54, -12.85, 13.87], [-3.03, 0.0, 14.77], [-4.54, -10.08, 15.68], [-6.05, -12.37, 16.16], [-4.54, -11.47, 17.07], [-6.05, -10.56, 17.97], [-4.54, -12.85, 18.45], [-3.03, 0.0, 19.36], [-4.56, -10.13, 20.21], [-6.06, -12.42, 20.83], [-4.55, -11.47, 21.65], [-6.02, -10.47, 22.56], [-4.43, -12.69, 23.24], [-2.91, -0.02, 23.86], [-4.52, -9.91, 24.94], [-3.03, -12.12, 6.85], [-7.57, -11.52, 7.83], [-3.03, -10.45, 8.68], [-7.57, -12.81, 9.29], [-3.03, -13.76, 10.17], [-7.57, -10.1, 11.06], [-3.03, -12.38, 11.58], [-7.57, -11.47, 12.48], [-3.03, -10.56, 13.38], [-7.57, -12.85, 13.87], [0.0, 0.0, 14.77], [-7.57, -10.08, 15.68], [-3.03, -12.37, 16.16], [-7.57, -11.47, 17.07], [-3.03, -10.56, 17.97], [-7.57, -12.85, 18.45], [0.0, 0.0, 19.36], [-7.55, -10.1, 20.24], [-3.01, -12.42, 20.8], [-7.56, -11.43, 21.7], [-3.08, -10.45, 22.36], [-7.49, -12.7, 23.2], [-5.91, -0.04, 24.11], [-7.81, -10.17, 24.61], [-5.78, -2.66, 43.27], [-5.06, -5.07, 43.55], [-3.05, -6.33, 42.07], [-5.59, -4.05, 42.21], [-3.88, -3.69, 41.93], [-1.26, -4.4, 42.52], [-5.43, -5.46, 41.1], [-6.08, -3.04, 40.81], [-2.77, -2.68, 39.62], [-2.16, -5.13, 39.76], [-6.11, -6.3, 38.5], [-2.56, -4.0, 38.45], [-0.84, -3.66, 38.29], [-4.29, -4.35, 38.62], [-2.35, -5.27, 37.23], [-2.95, -2.83, 37.18], [-5.93, -2.77, 36.0], [-5.34, -5.21, 36.05], [-3.14, -6.32, 34.77], [-5.65, -4.02, 34.77], [-3.93, -3.66, 34.73], [-1.33, -4.38, 34.81], [-5.38, -5.27, 33.54], [-5.97, -2.83, 33.49], [-2.9, -2.77, 32.31], [-2.31, -5.21, 32.36], [-6.22, -6.34, 31.05], [-2.71, -4.05, 31.09], [-0.99, -3.71, 30.9], [-4.43, -4.38, 31.29], [-2.53, -5.37, 29.92], [-3.13, -2.92, 29.79], [-5.87, -2.55, 28.47], [-5.21, -4.92, 28.91], [-3.14, -6.26, 27.23], [-5.75, -4.04, 27.49], [-4.04, -3.74, 27.07], [-1.41, -4.28, 27.84], [-5.74, -5.56, 26.65], [-6.23, -3.25, 25.94], [-7.79, -11.83, 43.27], [-4.05, -0.49, 43.55], [-2.04, -1.74, 42.07], [-7.61, -13.23, 42.21], [-5.89, -12.86, 41.93], [-3.28, -13.57, 42.52], [-4.42, -0.87, 41.1], [-8.1, -12.21, 40.81], [-4.79, -11.85, 39.62], [-1.15, -0.54, 39.76], [-5.1, -1.71, 38.5], [-4.58, -13.17, 38.45], [-2.85, -12.83, 38.29], [-6.3, -13.52, 38.62], [-1.34, -0.69, 37.23], [-4.96, -12.0, 37.18], [-7.95, -11.95, 36.0], [-4.33, -0.62, 36.05], [-2.13, -1.73, 34.77], [-7.67, -13.19, 34.77], [-5.95, -12.83, 34.73], [-3.35, -13.56, 34.81], [-4.37, -0.69, 33.54], [-7.99, -12.0, 33.49], [-4.92, -11.95, 32.31], [-1.3, -0.62, 32.36], [-5.21, -1.75, 31.07], [-4.73, -13.23, 31.1], [-3.01, -12.88, 30.89], [-6.45, -13.55, 31.31], [-1.55, -0.81, 29.96], [-5.14, -12.09, 29.79], [-7.81, -11.66, 28.26], [-4.09, -0.2, 28.9], [-2.19, -1.7, 27.44], [-7.81, -13.25, 27.44], [-6.15, -12.97, 26.81], [-3.41, -13.49, 28.0], [-4.78, -1.09, 26.79], [-8.54, -12.6, 25.91], [-6.78, -7.24, 43.27], [-6.07, -9.66, 43.55], [-4.06, -10.91, 42.07], [-6.6, -8.64, 42.21], [-4.88, -8.28, 41.93], [-2.27, -8.99, 42.52], [-6.44, -10.04, 41.1], [-7.09, -7.62, 40.81], [-3.78, -7.26, 39.62], [-3.17, -9.71, 39.76], [-7.12, -10.89, 38.5], [-3.57, -8.58, 38.45], [-1.85, -8.24, 38.29], [-5.3, -8.94, 38.62], [-3.36, -9.86, 37.23], [-3.96, -7.42, 37.18], [-6.94, -7.36, 36.0], [-6.35, -9.8, 36.05], [-4.14, -10.9, 34.77], [-6.66, -8.61, 34.77], [-4.94, -8.25, 34.73], [-2.34, -8.97, 34.81], [-6.38, -9.86, 33.54], [-6.98, -7.42, 33.49], [-3.91, -7.36, 32.31], [-3.32, -9.8, 32.36], [-7.24, -10.92, 31.08], [-3.7, -8.63, 31.09], [-1.97, -8.28, 30.94], [-5.42, -8.97, 31.26], [-3.48, -9.93, 29.9], [-4.09, -7.48, 29.79], [-6.92, -7.13, 28.36], [-6.34, -9.49, 28.92], [-4.16, -10.92, 27.46], [-6.66, -8.62, 27.41], [-4.92, -8.3, 27.27], [-2.36, -8.89, 27.49], [-6.45, -10.14, 26.58], [-6.89, -7.85, 25.81]], "largest_force_eV_per_A": 0.034}, "run_times": ["structure search with the learned potential PET-MAD and D3 (264 atoms): 657 s on 16 vCPUs (AMD EPYC).", "r²SCAN+rVV10 potentials and edges of a bulk crystal in our DFT code, 2 runs (6 to 8 atoms): 3 to 6 s each on 16 vCPUs (AMD EPYC).", "HSE06 band edges of a bulk crystal in our DFT code, 2 runs (6 to 8 atoms): 5 to 9 s each on 16 vCPUs (AMD EPYC, Intel Xeon).", "r²SCAN+rVV10 relaxation of a slab in our DFT code, 3 runs (120 to 264 atoms): 102 to 1,575 s each on 16 vCPUs (AMD EPYC, Intel Xeon).", "r²SCAN+rVV10 single point of a slab in our DFT code, 3 runs (120 to 264 atoms): 55 to 424 s each on 16 vCPUs (AMD EPYC, Intel Xeon)."]}